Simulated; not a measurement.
{"formula": "RbCaP3O9", "space_group": "P-6c2", "property": "orbital make-up of the electronic states", "method": {"name": "r²SCAN, with Löwdin's projections of the states", "program": "our DFT code", "known_error": "In our tests on 61 crystals, our DFT code and VASP agreed within 0.05 eV on a centre and 1 point on a share nine times in ten, but another choice of orbitals often changes a share by 10 to 60% of itself, and typically moves a centre by 0.1 eV, or by 0.3 for an early metal's d and 0.7 for a metal's p."}, "notes": ["Our DFT code projects the states on free atoms' orbitals, made orthogonal by Löwdin's method, and our own script averages over energy, so counts and shares are approximate.", "A shell's centre is the mean energy of the middle 80% of its filled states, over all its element's atoms, and its marks are the means around their 10% and 90% points. Its count includes its share of the bonds, so a formally empty shell has one too.", "Energies are from the valence-band top, and states are counted down to −12 eV, or −17 for Rb 4p. A shell may have gaps between its marks, so its centre is a mean and needn't be a level. Weight in a distant band can pull a mark far out, and the centre too.", "The shares of the highest filled and the lowest empty state are means over any states that are degenerate with them. Those within 0.3 eV can differ, since a flatter band nearby can outweigh that state.", "The empty d shell of Ca is projected on for the shares, and not for the counts.", "The d shell of Ca is wide enough to take in part of the neighbours' states, so its weight in the filled states can be too high.", "These states are calculated without spin–orbit coupling, which would split Rb 4p.", "The remaining notes are on the crystal's structure and ground state.", "The gap in r²SCAN is typically 20 to 30% too narrow, by our tests."], "caution": "Some of these results are doubtful; see the notes after them.", "values": {"filled_shells": {"Rb 4p": {"electrons_per_atom": 6.0, "centre_eV": -8.11, "lower_mark_eV": -8.2, "upper_mark_eV": -7.9}, "P 3p": {"electrons_per_atom": 1.1, "centre_eV": -5.65, "lower_mark_eV": -10.2, "upper_mark_eV": -2.0}, "O 2p": {"electrons_per_atom": 5.1, "centre_eV": -2.82, "lower_mark_eV": -7.2, "upper_mark_eV": -0.5}}, "shares_within_0.3_eV_of_the_valence_band_top_percent": {"O 2p": 98, "the rest": 1}, "shares_within_0.3_eV_of_the_conduction_band_bottom_percent": {"O 2p": 3, "the rest": 97}, "shares_of_the_highest_filled_state_percent": {"O 2p": 99, "the rest": 1}, "shares_of_the_lowest_empty_state_percent": {"O 2p": 2, "the rest": 98}}, "structure": {"cell": {"a": 6.922, "c": 10.51}, "sites": [["Rb", "2a", 0, 0, 0], ["Ca", "2c", "1/3", "2/3", 0], ["P", "6k", 0.4456, 0.0637, 0.25], ["O", "6k", 0.4399, 0.2928, 0.25], ["O", "12l", 0.0541, 0.3992, 0.1285]], "relaxed_in": "r²SCAN", "starting_structure": "a guess, made by putting other elements into another crystal's structure, and relaxing or resizing it with learned potentials"}, "ground_state": {"method": "r²SCAN", "program": "our DFT code", "energy_above_hull_meV_per_atom": 0, "magnetic_order": "none"}, "notes_on_the_results": {"notes": ["What a shell has below the lowest energy that is counted, as in the 2s bands of N, O and F, is left out, so its count can be short. That limit may run through a band here, so the marks and centres of P 3p may depend on it.", "The highest energy at which Rb 4p holds most of the states is −8.07 eV, and the next band begins 1.95 eV above that.", "The rest of the states lies in shells that aren't named, such as most elements' outer s, or in no orbital, as between the atoms. At the conduction-band bottom it is so large that the named shells are a poor description. Most metals' empty p shells aren't projected on, so their neighbours' counts and shares take in part of that weight."]}, "run_times": {"this_property": ["Our DFT code, r²SCAN single point with density of states, 2 runs (28 atoms, 75 k-points, 600-point k-mesh for the density of states): 28 to 54 s each on 16 vCPUs.", "Of these, the runs added for the analysis of the shells (methods run: r²SCAN) used 14 vCPU-minutes.", "Of these, the runs added for the analysis of the band edges (methods run: r²SCAN) used 7.5 vCPU-minutes.", "A calculation may also rest on runs that weren't added for it."]}}